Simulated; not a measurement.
{"reaction": "WO3 + CO → WO2 + CO2", "what": "Abstraction in the gas: CO takes O from W.", "about": "One reaction of two uncharged molecules in the gas. The first is a precursor for atomic layer or chemical vapour deposition, a fragment of one or the product of its earlier exchanges, and the other a co-reactant, etchant, by-product or radical that it may meet. Such reactions run where doses overlap, and are only analogues of those on a surface. The reaction was listed by rule, so the same pair may react faster in another way, and its molecules may never have been made. Each is taken as a monomer, though some, such as BH3 and many of Al's, dimerise. Formulas show which atoms are joined, and no multiple bonds.", "method": {"program": "PySCF 2.15.1, in Gaussian basis sets with density fitting. Elements beyond Kr have scalar-relativistic core potentials, and lighter ones no relativity.", "search": "The learned potential OrbMol-v2 searched each molecule's shapes, conformers and spins. It sought the path from random guesses with the bonds half made, and by drawing the free molecules together, and followed each saddle down on both sides. Isomers of one complex are taken to interconvert freely.", "structures": "The lowest few forms of each molecule and the lowest path's saddles were relaxed in ωB97X-D3(BJ), in def2-TZVP with def2-SVP on C and H. So were that path's intermediates, and the reactants' complex and the deepest one where the potential binds them by over 34 kJ/mol, in one whole spin. That functional also gave the harmonic vibrations (by finite differences), the dipoles, the Mayer bond orders and the Hirshfeld charges, whose free atoms are spherical, spin-restricted Hartree–Fock ones.", "energies": "Single points on those structures in def2-TZVPD, with no counterpoise correction. ωB97M-V is the main method, and each molecule has the spin that is lowest in it. Open shells are unrestricted, and so is a singlet saddle, pair's complex or molecule with a partly filled d shell, where ωB97X-D3(BJ) finds that lower. Those states were tested for stability only in that functional, from which the others start. The d⁰ molecules of Cr, Ru and Os were tested too, unless a doubt says otherwise, but are taken as open shells only where all four functionals prefer that by 8 kJ/mol or more, since exact exchange favours it. Other singlet molecules are restricted and untested. r²SCAN has no exact exchange, and usually puts barriers too low. Spin–orbit coupling is left out, but for the levels of free O, OH and halogen atoms, which are from separate first-order PBE0 runs in our DFT code.", "thermal_terms": "Ideal gases at 1 bar, of rigid rotors with unscaled harmonic vibrations, each in one conformer. The entropy of modes under about 100 cm⁻¹ is damped by Grimme's formula. All the methods share these terms."}, "known_errors": ["Against measurements on small molecules, ωB97M-V missed three of our five marks. Its reaction enthalpies are off by 7 kJ/mol on average (8%) in 27 cases with no transition metal, which passed, and by 20 (24%) in 14 with one, which missed. Its 16 rates of abstraction are off threefold on average, which passed. Its 12 other rates are off twentyfold, and their changes between like cases by 106%, which missed. The worst are its only two of transition metals: Ti(NMe2)4 with NH3 is ten million times too slow, for no known reason, and Fe(CO)4 with H2, which changes spin, 20,000 times too fast. Its 20 activation energies are off by 7 kJ/mol (42%), which missed. In that order CCSD(T), which lacks that Ti case, is off by 6%, 16%, elevenfold, eightfold and 21%. Four more cases have no calculated rate. Nearly all the rates are of silanes and germanes, and none is of Mo, W, Ru, Rh or Ir, nor of an exchange between centres, a silylation, an addition to an oxo or a transfer of O.", "In 47 random cases with a rate, most of them small, a separate search from other random starts gave one over ten times higher in 1 (2%), by 300,000 times, and over ten times lower in 2.", "DFT refines only the potential's lowest saddle for a stage, unless that fails. "], "molecules": {"WO3": {"spin": "singlet", "reacting_bonds": ["W–O 1.71 Å, order 2.01"], "charges_e": ["W +1.05"], "dipole_D": 5.79, "symmetry_number": 3}, "CO": {"spin": "singlet", "dipole_D": 0.09, "symmetry_number": 1}, "WO2": {"spin": "singlet", "other_spins_over_it_kJ_mol": {"triplet": {"ωB97M-V": 17.9, "PW6B95-D3(BJ)": 18.5, "PBE0-D3(BJ)": 9.5, "r²SCAN-D4": 6.9}}, "charges_e": ["W +0.62"], "dipole_D": 3.84, "symmetry_number": 2}, "CO2": {"spin": "singlet", "reacting_bonds": ["C–O 1.16 Å, order 2.11"], "charges_e": ["C +0.35"], "dipole_D": 0.0, "symmetry_number": 2}}, "reaction_enthalpy_at_298_K_kJ_mol": {"ωB97M-V": 42.9, "PW6B95-D3(BJ)": 36.6, "PBE0-D3(BJ)": 23.4, "r²SCAN-D4": 37.0, "range": "19.5 kJ/mol, 56% of their mean size", "signs": "agree"}, "of_which_zero_point_kJ_mol": 8.2, "reaction_entropy_at_298_K_J_mol_K": -0.4, "ωB97M-V_reaction_free_energy_at_1_bar_kJ_mol": {"100 °C": 43.1, "200 °C": 43.4, "300 °C": 43.8, "400 °C": 44.3}, "paths": [{"whole_spin": "singlet", "tries": 104, "path": "The lowest found, which DFT didn't confirm whole, so it has no rate. A lower one may exist.", "stages": [{"saddle_between": "the reactants' complex and an intermediate with both the old and the new bonds, by descents in DFT", "imaginary_mode_cm-1": "370i", "enthalpy_over_the_free_reactants_at_298_K_kJ_mol": {"ωB97M-V": -67.2, "PW6B95-D3(BJ)": -72.0, "PBE0-D3(BJ)": -87.0, "r²SCAN-D4": -87.2, "range": "20.0 kJ/mol, 26% of their mean size", "signs": "agree"}, "of_which_zero_point_kJ_mol": 6.2, "entropy_at_298_K_J_mol_K": -145.8, "parting": ["W–O 1.85 Å, order 1.30"], "forming": ["C–O 1.63 Å, order 0.51"], "other_bonds_between_the_two": ["W–C 2.08 Å, order 0.83"], "charge_on_the_first_reactants_atoms_e": -0.06, "structure_Å": "W 0.00 0.00 0.00; O -0.95 -1.14 -0.84; O 0.49 1.60 -0.79; O 0.85 -0.62 1.35; C -0.78 1.92 0.19; O -1.25 2.96 0.33"}, {"no_saddle_in_DFT": "The potential has one between an intermediate with both the old and the new bonds and the products' complex. DFT converged no saddle from it.", "electronic_energy_of_the_potentials_saddle_over_the_free_reactants_kJ_mol": {"ωB97M-V": 3.1, "PW6B95-D3(BJ)": -4.1, "PBE0-D3(BJ)": -17.7, "r²SCAN-D4": -6.9, "range": "20.8 kJ/mol, of values near zero", "signs": "differ"}}], "lowest_complexes_found": [{"what": "the reactants' complex", "enthalpy_over_the_free_reactants_at_298_K_kJ_mol": {"ωB97M-V": -139.6, "PW6B95-D3(BJ)": -135.7, "PBE0-D3(BJ)": -142.7, "r²SCAN-D4": -144.6, "range": "8.9 kJ/mol, 6% of their mean size", "signs": "agree"}, "entropy_at_298_K_J_mol_K": -137.1, "parting": ["W–O 1.73 Å, order 1.98"], "forming": ["C–O 3.14 Å, order 0.02"], "other_bonds_between_the_two": ["W–C 2.24 Å, order 0.45"], "charge_on_the_first_reactants_atoms_e": -0.34}, {"what": "an intermediate with both the old and the new bonds", "enthalpy_over_the_free_reactants_at_298_K_kJ_mol": {"ωB97M-V": -77.0, "PW6B95-D3(BJ)": -93.9, "PBE0-D3(BJ)": -112.7, "r²SCAN-D4": -107.6, "range": "35.7 kJ/mol, 37% of their mean size", "signs": "agree"}, "entropy_at_298_K_J_mol_K": -145.6, "parting": ["W–O 1.97 Å, order 0.84"], "forming": ["C–O 1.35 Å, order 0.93"], "other_bonds_between_the_two": ["W–C 2.08 Å, order 0.92", "W–O 3.20 Å, order 0.14"], "charge_on_the_first_reactants_atoms_e": 0.02}]}], "doubts": ["Some of these results are doubtful; see the notes after them."], "notes_on_the_results": {"doubts": ["WO2 mixes spins (⟨S²⟩ is 0.42 in ωB97M-V, for 0), so one determinant describes it poorly, and nothing was projected out.", "At 100 °C and 1 bar a complex's free energy in ωB97M-V is 88 kJ/mol under both the free reactants' and the products'. So once collisions have cooled it the pair can be held there."]}, "run_times": ["search over shapes, conformers and spins, with the learned potential OrbMol-v2, 4 runs (2 to 4 atoms): 10 to 16 s each on 4 vCPUs (AMD EPYC, Intel Xeon).", "ωB97X-D3(BJ) relaxations and vibrations, and single points in four functionals, in PySCF, 3 runs (2 to 4 atoms): 20 to 101 s each on 4 vCPUs (AMD EPYC).", "ωB97X-D3(BJ) relaxations and vibrations, and single points in four functionals, in PySCF (3 atoms): 160 s on 16 vCPUs (AMD EPYC).", "search for a reaction's path, with the learned potential OrbMol-v2 (6 atoms): 167 s on 16 vCPUs (AMD EPYC).", "ωB97X-D3(BJ) saddle search and vibrations, and single points in four functionals, in PySCF, 2 runs (6 atoms): 410 to 1,488 s each on 8 vCPUs (AMD EPYC).", "ωB97X-D3(BJ) relaxation of a complex, its vibrations, and single points in four functionals, in PySCF, 2 runs (6 atoms): 209 to 211 s each on 8 vCPUs (AMD EPYC)."]}